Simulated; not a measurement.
{"material": "amorphous Ge₃₄Si₁₄S₄₀.₆Se₁₁.₄", "family": "chalcogenide glasses", "design": {"Ge": 34, "As": 0, "Sb": 0, "Si": 14, "Ga": 0, "chalcogens": {"S": 78, "Se": 22}}, "nominal_atomic_percent": {"Ge": 34, "Si": 14, "S": 40.56, "Se": 11.44}, "method": "One small cell of this glass, which a learned potential quenched from the melt. r²SCAN-D3 in the DFT code relaxed the atoms without spin, in a cell whose volume the potential had set, and HSE06 was run on the result. A gap lies between a cell's highest filled and lowest empty levels at Γ. The gap without tail states leaves about four orbitals per hundred atoms out of each band. The formation energy is from the elements' crystals, with no correction. The quench is many orders of magnitude faster than any real melt's, and the glass has no hydrogen or pores, so a deposited film may be denser or lighter. This composition may crystallise or unmix when it is really melted. In tests r²SCAN-D3 lowered the potential's resting cells by 20 to 75 meV/atom, so the potential's structures are approximate.", "check_against_measurements": "None of these values has been checked against measurements.", "atoms_in_the_cell": {"Ge": 27, "S": 32, "Se": 9, "Si": 11}, "shows_crystalline_order": false, "formation_energy_ev_per_atom": -0.302, "r2scan_gap_ev": 0.991, "r2scan_gap_without_tail_states_ev": 2.03, "hse06_gap_ev": 1.361, "hse06_gap_without_tail_states_ev": 2.505, "relaxation": {"converged": true, "steps": 20, "energy_change_ev": -2.703, "largest_force_left_ev_per_angstrom": 0.041}, "structure_from_the_learned_potential": {"cubic_cell_side_angstrom": 12.821, "positions_angstrom": {"Ge": [[2.571, 11.333, 11.552], [11.78, 2.623, 8.35], [0.487, 1.362, 4.211], [6.889, 8.169, 2.249], [9.688, 4.314, 1.113], [9.161, 9.001, 6.089], [9.74, 2.61, 2.91], [5.607, 1.206, 8.064], [11.678, 4.39, 11.978], [11.849, 11.24, 7.374], [7.205, 4.407, 0.702], [7.972, 12.005, 3.461], [2.711, 7.323, 9.442], [0.44, 0.874, 0.606], [8.756, 6.927, 10.367], [10.265, 11.672, 2.531], [9.868, 3.357, 5.31], [8.312, 11.362, 5.853], [6.444, 11.682, 7.432], [6.031, 10.437, 3.054], [9.351, 12.01, 9.594], [5.859, 5.852, 2.286], [7.462, 1.603, 2.986], [11.55, 0.992, 2.464], [0.598, 11.557, 4.117], [2.41, 3.204, 10.725], [8.964, 8.885, 8.63]], "S": [[0.991, 6.102, 10.608], [2.779, 5.029, 0.775], [3.015, 0.53, 7.089], [11.9, 2.439, 5.946], [10.323, 7.448, 12.01], [6.51, 2.248, 1.029], [7.194, 5.117, 7.3], [10.137, 5.233, 9.452], [7.413, 10.549, 9.247], [3.03, 0.758, 10.513], [2.543, 1.222, 1.48], [7.143, 7.976, 5.553], [1.801, 10.712, 2.342], [2.089, 10.684, 9.318], [8.318, 2.25, 8.823], [4.116, 12.742, 4.208], [6.937, 4.791, 4.015], [3.053, 3.998, 5.586], [3.916, 5.389, 8.722], [12.68, 0.286, 8.669], [1.415, 3.079, 8.499], [3.751, 7.667, 11.553], [7.08, 8.514, 12.782], [4.811, 10.281, 6.711], [2.954, 7.06, 3.756], [1.732, 10.355, 5.709], [0.355, 2.519, 11.773], [0.895, 7.662, 0.915], [9.811, 12.521, 7.181], [11.506, 10.337, 3.86], [6.417, 1.973, 6.007], [0.411, 5.069, 3.368]], "Se": [[6.938, 4.862, 11.07], [10.944, 10.04, 9.496], [9.949, 10.795, 0.292], [10.15, 5.753, 5.286], [0.89, 6.319, 6.792], [9.795, 2.584, 11.917], [5.07, 11.473, 1.095], [0.195, 11.759, 12.158], [9.273, 7.867, 2.579]], "Si": [[3.265, 12.198, 2.283], [1.972, 12.721, 8.884], [7.947, 3.17, 6.871], [9.135, 8.663, 0.452], [2.363, 4.713, 7.488], [8.815, 3.793, 10.242], [3.406, 11.591, 5.872], [7.886, 6.013, 5.48], [1.751, 6.23, 2.204], [1.852, 5.596, 4.861], [2.11, 6.614, 12.306]]}}, "structure_relaxed_by_dft": {"cubic_cell_side_angstrom": 12.821, "positions_angstrom": {"Ge": [[2.555, 11.436, 11.396], [12.197, 2.771, 8.273], [1.025, 1.036, 3.867], [6.722, 7.979, 2.291], [9.294, 4.243, 1.145], [9.453, 8.9, 6.143], [9.898, 2.717, 3.031], [5.466, 1.083, 7.795], [10.927, 4.964, 12.056], [11.885, 11.324, 7.269], [6.82, 4.163, 1.021], [8.189, 11.871, 3.637], [2.236, 7.47, 9.31], [0.29, 0.983, 0.389], [8.203, 7.257, 10.549], [10.395, 11.724, 2.484], [10.132, 3.474, 5.419], [8.476, 11.161, 5.974], [6.515, 11.571, 7.4], [6.223, 10.541, 2.812], [9.521, 12.085, 9.561], [5.591, 5.606, 2.783], [7.733, 1.473, 3.372], [11.701, 1.04, 2.474], [0.847, 11.293, 3.678], [2.336, 3.602, 10.89], [9.016, 8.893, 8.614]], "S": [[0.911, 5.776, 10.66], [3.01, 5.423, 0.7], [3.247, 0.393, 6.816], [12.087, 2.55, 5.957], [10.057, 7.846, 11.912], [6.166, 2.098, 1.957], [7.175, 4.96, 7.268], [9.524, 5.259, 9.976], [7.487, 10.704, 9.328], [3.174, 0.792, 10.299], [2.425, 1.044, 1.747], [7.311, 7.946, 5.653], [2.151, 10.355, 2.038], [2.093, 10.692, 9.135], [8.365, 2.182, 8.843], [4.546, 12.07, 4.013], [7.599, 4.952, 3.79], [3.333, 4.214, 5.58], [3.917, 5.867, 8.678], [0.024, 0.407, 8.563], [1.791, 3.152, 8.488], [3.088, 8.22, 11.432], [6.863, 8.717, 0.097], [4.914, 10.032, 6.817], [2.557, 7.189, 3.742], [1.767, 10.224, 5.542], [0.395, 2.913, 12.106], [0.397, 7.366, 0.914], [9.817, 12.625, 7.11], [11.704, 10.195, 3.518], [6.722, 1.89, 5.709], [0.625, 4.624, 3.26]], "Se": [[6.284, 3.986, 11.424], [11.081, 10.063, 9.356], [9.589, 11.182, 0.257], [10.315, 5.841, 5.716], [0.77, 6.142, 6.714], [9.692, 2.511, 12.092], [5.296, 11.606, 0.827], [0.128, 11.87, 11.984], [9.111, 8.238, 2.638]], "Si": [[3.449, 11.983, 2.047], [2.122, 12.727, 8.725], [8.106, 3.095, 6.847], [8.949, 8.986, 0.496], [2.552, 4.882, 7.458], [8.332, 3.559, 10.547], [3.548, 11.269, 5.823], [8.042, 5.995, 5.585], [1.618, 6.149, 2.144], [1.816, 5.502, 4.814], [1.87, 6.77, 12.283]]}}, "run_times": ["a learned potential's quench at 0.5 K/ps in LAMMPS, 4 melts to a run, 4 runs (399 to 401 atoms): 5,073 to 5,360 s each on 4 vCPUs (Intel Xeon).", "a learned potential's quench of 6 small cells in LAMMPS (79 atoms): 214 s on 4 vCPUs (Intel Xeon).", "r²SCAN-D3 relaxation, 6 runs (78 to 79 atoms): 92 to 233 s each on 16 vCPUs (AMD EPYC, Intel Xeon).", "r²SCAN-D3 single point, 6 runs (78 to 79 atoms): 8 to 17 s each on 16 vCPUs (AMD EPYC, Intel Xeon).", "HSE06 single point, 6 runs (78 to 79 atoms): 40 to 47 s each on 16 vCPUs (Intel Xeon)."]}